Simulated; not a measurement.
{"material": "Fd-3m La₂Hf₂O₇(110) on R-3m RbNdSe₂(0001)", "family": "junctions of semiconductors and insulators", "design": {"substrate": "RbNdSe2", "film": "La2Hf2O7", "fit": 1}, "method": "One abrupt interface between two stoichiometric slabs in vacuum, at 0 K, with the film strained to the substrate. Indices are on the axes of each space group's standard setting. Each crystal was relaxed beforehand in r²SCAN+rVV10 in VASP. The learned potential PET-MAD ranked its faces and endings, and with D3 chose the arrangement, and but for magnetic metals and some other magnets set the film's thinning and inner displacements and each slab's far face, which DFT holds as they are. r²SCAN+rVV10 in our DFT code (PAW, 480 eV, dipole correction) relaxed up to 6 Å on each side of the interface, and the same atoms of each slab alone, for up to three pairs of endings. The values are those of the pair with the highest work of separation less the cost of its two cuts, which is the potential's less what the bare slabs gain in DFT. Band edges are those of the unstrained bulk crystals in HSE06, plus any spin–orbit shift from r²SCAN in VASP, lined up by the atoms' potentials in each slab's middle, and followed to the interface along any field there.", "check_against_measurements": {"summary": "The valence offsets were compared with published measurements on 103 pairs, whatever face was measured, and the conduction offsets on 40, many of them derived from measured gaps. They were 0.91 and 0.93 eV off (root mean square). Half of the valence offsets were within 0.38 eV, but 19 missed by over 1 eV, and the worst by 3.9 eV. Sorted afterwards, those with a face that is said to be made neutral by a partly filled plane, or with a warning of a field, did no better than predicting no change, and those with a gap of over 6 eV were about 1.2 eV off. The work and the dipole are unchecked. About a fifth of the library was added after this comparison: most of its magnets, ordered alloys and semimetals, every crystal of over 24 atoms, and those with Pr, Nd or a noble gas.", "properties": {"valence offset": {"bar": "missed, with a mean error in a change of 0.92 eV, against a bar of 0.35 and 1.76 for predicting no change", "least_change_taken_as_resolved": "0.95 eV"}, "conduction offset": {"bar": "missed, with a mean error in a change of 0.70 eV, against a bar of 0.35 and 1.42 for predicting no change", "least_change_taken_as_resolved": "0.95 eV"}}}, "known_limit": "Our DFT code often warns that a k-mesh, which is shifted off Γ, lacks the crystal's symmetry. For 107 bulk crystals with that warning, the HSE06 gaps were within 0.1 eV of VASP's. Its effect on the slabs is untested.", "warnings": ["The 4f electrons of Nd are held in the core, as for a trivalent atom, by pslibrary's PAW files with an added f projector that was set by agreement with VASP.", "In real RbNdSe₂, 4f levels can lie inside this gap, which may then be narrower, and neither code has them.", "Nothing tests how far the two crystals would react in time, or whether this interface could be grown. Other faces, endings or oxygen contents can give very different values."], "caution": "Some of these results are doubtful; see the notes after them.", "substrate": {"formula": "RbNdSe2", "space_group": "R-3m", "lattice_lengths_A": [4.344, 4.344, 23.773], "face": "(0001)", "cells_in_the_ending": 2, "outer_planes_before_relaxing": "Rb, Se₂ at 2.4 Å", "on_the_relaxed_bare_face": "each element's outermost atom lies at a depth of 0.0 Å for Rb, 1.9 Å for Se and 3.6 Å for Nd", "hse06_gap_eV": 2.51, "r2scan_rvv10_gap_without_spin_orbit_coupling_eV": 2.18, "spin_orbit_coupling_included": true, "bare_ionisation_energy_eV": 2.19, "bare_electron_affinity_eV": -0.32}, "film": {"formula": "La2Hf2O7", "space_group": "Fd-3m", "lattice_lengths_A": [10.736, 10.736, 10.736], "face": "(110)", "cells_in_the_ending": 1, "outer_planes_before_relaxing": "O₂, LaHf at 0.3 Å, O₂ at 0.7 Å, La₂Hf₂O₆ at 2.2 Å (the cut goes through a plane of O₄, and leaves it partly filled, with O₂)", "on_the_relaxed_bare_face": "each element's outermost atom lies at a depth of 0.0 Å for O, 0.2 Å for La and 0.3 Å for Hf", "note": "The lattice lengths are the unstrained crystal's, and the bare levels the strained film's.", "hse06_gap_eV": 5.9, "r2scan_rvv10_gap_without_spin_orbit_coupling_eV": 4.76, "spin_orbit_coupling_included": true, "bare_ionisation_energy_eV": 6.7, "bare_electron_affinity_eV": 0.8}, "fit": "2 cells of La₂Hf₂O₇(110) on 10 of RbNdSe₂(0001), with [1-10] along [1-100], in 163.4 Å² and 340 atoms; the film is strained by +1.1% and −0.9% in the plane and +0.0% along its normal", "values": {"valence_offset_eV": -2.66, "conduction_offset_eV": 0.73, "work_of_separation_J_per_m2": 0.55, "shortest_distance_across_A": 2.73, "interface_dipole_eV": 1.85, "alignment": "straddling (type I), with the lower conduction edge in RbNdSe₂ and the higher valence edge in RbNdSe₂"}, "standard_errors": {}, "definitions": {"valence_offset_eV": "The film's valence edge less the substrate's.", "conduction_offset_eV": "The film's conduction edge less the substrate's.", "work_of_separation_J_per_m2": "The energy to part the interface into two relaxed slabs, with the film still strained.", "shortest_distance_across_A": "The shortest distance between an atom of the substrate and one of the film.", "interface_dipole_eV": "How far joining raises the film's levels against the substrate's, from where a common vacuum level puts them."}, "search": ["the learned potential PET-MAD, with D3's dispersion, relaxed 32 placings, and has a work of separation of 0.57 J/m² for this one", "RbNdSe₂(0001) is made neutral by a partly filled outer plane, and ends, before relaxing and in 2 cells of its face, in Rb, Se₂ at 2.4 Å", "La₂Hf₂O₇ ends, before relaxing and in one cell of its face, in O₂, LaHf at 0.3 Å, O₂ at 0.7 Å, La₂Hf₂O₆ at 2.2 Å (the cut goes through a plane of O₄, and leaves it partly filled, with O₂)", "the potential has no spin, and was given La in place of Nd"], "other_endings": [], "bonding": "shortest distance across 2.73 Å (O–Rb, the film's atom first); contacts within 1.17 times their covalent radii and 0.7 Å of both atoms' shortest: O–Rb 8.0 per nm² at 2.73–3.25 Å, Hf–Se 1.2 per nm² at 3.16–3.19 Å, La–Se 1.2 per nm² at 3.17–3.29 Å, Hf–Rb 1.2 per nm² at 3.26–3.50 Å", "structure": {"cell_A": [[-6.516, -3.762, 0.0], [10.86, -18.809, 0.0], [0.0, 0.0, 57.6]], "symbols": "Rb Se Se Nd Nd Se Se Rb Rb Se Se Nd Nd Se Se Rb Rb Se Se Nd Nd Se Se Rb Rb Se Se Nd Nd Se Se Rb Rb Se Se Nd Nd Se Se Rb Rb Se Se Nd Nd Se Se Rb Rb Se Se Nd Nd Se Se Rb Rb Se Se Nd Nd Se Se Rb Rb Se Se Nd Nd Se Se Rb Rb Se Se Nd Nd Se Se Rb Rb Se Se Nd Nd Se Se Rb Rb Se Se Nd Nd Se Se Rb Rb Se Se Nd Nd Se Se Rb Rb Se Se Nd Nd Se Se Rb Rb Se Se Nd Nd Se Se Rb O O La Hf O O La La Hf Hf O O O O O O O O O O La La Hf Hf O O O O La La Hf Hf O O O O O O O O O O La La Hf Hf O O O O La La Hf Hf O O O O O O O O O O La La Hf Hf O O O O La La Hf Hf O O O O O O O O O O La La Hf Hf O O O O La La Hf Hf O O O O O O O O La Hf O O O O La Hf O O La La Hf Hf O O O O O O O O O O La La Hf Hf O O O O La La Hf Hf O O O O O O O O O O La La Hf Hf O O O O La La Hf Hf O O O O O O O O O O La La Hf Hf O O O O La La Hf Hf O O O O O O O O O O La La Hf Hf O O O O La La Hf Hf O O O O O O O O La Hf O O", "substrate_atoms": 120, "positions_from_the_learned_potential_A": [[4.32, -15.07, 7.04], [2.17, -16.3, 9.11], [4.34, -12.54, 9.08], [6.53, -13.78, 10.73], [2.15, -13.8, 10.76], [4.34, -15.05, 12.4], [-0.0, -15.05, 12.4], [4.34, -12.54, 14.75], [2.17, -16.3, 14.75], [2.17, -13.79, 17.1], [6.52, -13.79, 17.1], [-0.0, -15.05, 18.72], [4.34, -15.05, 18.72], [4.34, -12.54, 20.33], [2.17, -16.3, 20.33], [6.52, -13.79, 22.68], [2.17, -13.79, 22.68], [4.32, -15.03, 25.03], [-0.01, -15.01, 25.02], [2.11, -16.27, 26.69], [4.36, -12.54, 26.7], [6.5, -13.76, 28.33], [2.13, -13.61, 28.45], [4.25, -15.46, 30.31], [2.14, -11.3, 7.04], [-0.0, -12.54, 9.11], [2.17, -8.78, 9.08], [4.36, -10.02, 10.73], [-0.02, -10.04, 10.76], [2.17, -11.29, 12.4], [-2.17, -11.29, 12.4], [2.17, -8.78, 14.75], [-0.0, -12.54, 14.75], [-0.0, -10.03, 17.1], [4.34, -10.03, 17.1], [-2.17, -11.29, 18.72], [2.17, -11.29, 18.72], [2.17, -8.78, 20.33], [-0.0, -12.54, 20.33], [4.34, -10.03, 22.68], [-0.0, -10.03, 22.68], [2.19, -11.31, 24.96], [-2.13, -11.29, 24.93], [0.02, -12.48, 26.69], [2.18, -8.78, 26.48], [4.37, -9.99, 28.27], [0.04, -9.94, 28.22], [2.46, -8.46, 30.31], [-0.03, -7.54, 7.04], [-2.18, -8.78, 9.11], [-0.0, -5.02, 9.08], [2.19, -6.26, 10.73], [-2.19, -6.28, 10.76], [0.0, -7.52, 12.4], [-4.34, -7.52, 12.4], [0.0, -5.02, 14.75], [-2.17, -8.78, 14.75], [-2.17, -6.27, 17.1], [2.17, -6.27, 17.1], [-4.34, -7.52, 18.72], [-0.0, -7.52, 18.72], [0.0, -5.02, 20.33], [-2.17, -8.78, 20.33], [2.17, -6.27, 22.68], [-2.17, -6.27, 22.68], [0.01, -7.49, 24.9], [2.14, -3.75, 24.96], [-2.15, -8.76, 26.55], [-0.06, -5.0, 26.62], [2.19, -6.26, 28.09], [-2.16, -6.34, 28.26], [-1.12, -8.24, 30.83], [-2.2, -3.78, 7.04], [-4.35, -5.02, 9.11], [8.68, -20.06, 9.08], [0.01, -2.5, 10.73], [6.5, -21.33, 10.76], [-2.17, -3.76, 12.4], [-6.52, -3.76, 12.4], [-2.17, -1.25, 14.75], [-4.34, -5.02, 14.75], [-4.34, -2.51, 17.1], [0.0, -2.51, 17.1], [-6.52, -3.76, 18.72], [-2.17, -3.76, 18.72], [-2.17, -1.25, 20.33], [-4.34, -5.02, 20.33], [0.0, -2.51, 22.68], [-4.34, -2.51, 22.68], [-2.2, -3.75, 24.99], [-0.01, -0.03, 25.02], [-4.32, -5.05, 26.69], [8.65, -20.06, 26.7], [-0.04, -2.46, 28.26], [-4.22, -2.69, 28.51], [1.74, -4.06, 30.31], [6.49, -18.83, 7.04], [4.34, -20.07, 9.11], [6.51, -16.3, 9.08], [8.7, -17.55, 10.73], [4.32, -17.57, 10.76], [6.52, -18.81, 12.4], [2.17, -18.81, 12.4], [6.52, -16.3, 14.75], [4.34, -20.06, 14.75], [4.34, -17.56, 17.1], [8.69, -17.56, 17.1], [2.17, -18.81, 18.72], [6.52, -18.81, 18.72], [6.52, -16.3, 20.33], [4.34, -20.06, 20.33], [8.69, -17.56, 22.68], [4.34, -17.56, 22.68], [6.49, -18.84, 25.03], [2.18, -18.81, 25.02], [4.32, -20.15, 26.7], [6.54, -16.29, 26.67], [8.67, -17.6, 28.38], [4.29, -17.62, 28.08], [6.09, -18.91, 30.36], [-1.26, -3.49, 50.56], [-4.18, -5.17, 50.55], [-0.2, -1.17, 50.34], [-3.28, -3.36, 50.2], [0.13, -12.18, 49.97], [2.65, -10.72, 49.97], [-3.67, -6.52, 48.58], [-0.36, -4.61, 48.58], [-0.78, -11.27, 48.4], [2.32, -9.48, 48.4], [0.43, -2.27, 48.52], [-1.41, -6.61, 48.44], [0.3, -9.56, 48.51], [4.22, -8.83, 48.81], [-2.93, -3.96, 48.4], [2.01, -5.01, 48.48], [5.46, -21.66, 46.9], [-1.92, -10.18, 47.03], [1.94, -7.95, 47.03], [8.19, -20.08, 46.9], [-0.67, -7.89, 46.74], [-0.04, -1.46, 46.47], [-3.34, -3.26, 46.51], [2.57, -5.97, 46.71], [-1.35, -3.58, 46.21], [0.59, -5.62, 46.21], [-3.26, -7.84, 46.21], [-4.05, -5.14, 46.21], [2.33, -9.32, 44.69], [-0.93, -11.2, 44.69], [-0.39, -4.62, 44.69], [-3.64, -6.5, 44.69], [0.02, -9.08, 44.69], [10.07, -18.97, 44.69], [0.81, -2.92, 44.69], [-1.58, -6.32, 44.69], [3.04, -6.78, 44.69], [-3.81, -2.46, 44.69], [0.58, -5.62, 43.13], [-1.35, -3.61, 43.13], [-4.03, -5.16, 43.13], [-3.25, -7.84, 43.13], [-0.11, -1.33, 42.79], [-0.66, -7.91, 42.79], [2.6, -6.03, 42.79], [-3.37, -3.21, 42.79], [-1.9, -10.19, 42.45], [5.47, -21.61, 42.45], [8.15, -20.07, 42.45], [1.94, -7.98, 42.45], [-3.64, -6.5, 40.89], [-0.39, -4.62, 40.89], [-0.93, -11.2, 40.89], [2.33, -9.32, 40.89], [0.56, -2.5, 40.9], [-1.33, -6.74, 40.89], [0.26, -9.51, 40.89], [4.4, -9.14, 40.9], [-2.94, -3.96, 40.89], [2.17, -5.28, 40.89], [0.04, -12.21, 39.34], [-1.9, -10.19, 39.34], [1.94, -7.98, 39.34], [2.72, -10.66, 39.34], [-0.66, -7.91, 39.0], [-0.11, -1.33, 39.0], [-3.37, -3.21, 39.0], [2.6, -6.03, 39.0], [-1.35, -3.61, 38.66], [0.58, -5.62, 38.66], [-3.26, -7.84, 38.66], [-4.03, -5.16, 38.66], [2.3, -9.23, 37.14], [-1.03, -11.12, 37.09], [-0.37, -4.67, 37.12], [-3.62, -6.54, 37.13], [-0.01, -9.04, 37.04], [4.62, -9.53, 37.12], [0.8, -2.93, 37.09], [-1.59, -6.31, 37.12], [3.01, -6.75, 37.04], [-3.83, -2.42, 37.11], [0.58, -5.62, 35.55], [-1.38, -3.61, 35.59], [-4.03, -5.14, 35.6], [-3.28, -7.85, 35.56], [-0.06, -1.45, 35.36], [-0.67, -7.92, 34.98], [2.55, -5.96, 34.98], [-3.36, -3.23, 35.3], [-1.91, -10.16, 34.72], [-0.02, -12.28, 34.85], [2.83, -10.64, 34.92], [1.84, -7.95, 34.74], [-3.75, -6.35, 33.41], [-0.48, -4.51, 33.31], [-0.81, -11.35, 33.31], [2.32, -9.51, 33.41], [0.36, -2.21, 33.26], [-1.44, -6.65, 33.22], [0.26, -9.58, 33.12], [3.96, -8.48, 32.81], [-3.01, -3.87, 33.38], [2.01, -4.96, 33.23], [0.1, -12.38, 31.82], [2.54, -10.77, 31.85], [-0.18, -1.01, 31.28], [-3.26, -3.4, 31.42], [-1.28, -3.69, 31.29], [-4.21, -5.22, 31.32], [4.17, -12.89, 50.56], [1.25, -14.58, 50.55], [5.23, -10.58, 50.34], [2.15, -12.77, 50.2], [5.56, -21.58, 49.97], [8.08, -20.12, 49.97], [1.76, -15.93, 48.58], [5.07, -14.01, 48.58], [4.65, -20.68, 48.4], [7.75, -18.89, 48.4], [5.86, -11.67, 48.52], [4.02, -16.01, 48.44], [5.73, -18.96, 48.51], [9.65, -18.23, 48.81], [2.5, -13.37, 48.4], [7.44, -14.42, 48.48], [0.03, -12.26, 46.9], [3.51, -19.59, 47.03], [7.37, -17.36, 47.03], [2.76, -10.67, 46.9], [4.76, -17.3, 46.74], [5.39, -10.87, 46.47], [2.09, -12.66, 46.51], [8.0, -15.37, 46.71], [4.08, -12.99, 46.21], [6.02, -15.03, 46.21], [2.17, -17.25, 46.21], [1.38, -14.55, 46.21], [7.76, -18.73, 44.69], [4.5, -20.61, 44.69], [5.04, -14.02, 44.69], [1.79, -15.9, 44.69], [5.45, -18.49, 44.69], [4.64, -9.56, 44.69], [6.24, -12.33, 44.69], [3.85, -15.72, 44.69], [8.46, -16.18, 44.69], [1.62, -11.86, 44.69], [6.01, -15.03, 43.13], [4.08, -13.02, 43.13], [1.4, -14.56, 43.13], [2.17, -17.24, 43.13], [5.31, -10.73, 42.79], [4.77, -17.31, 42.79], [8.03, -15.43, 42.79], [2.06, -12.61, 42.79], [3.53, -19.6, 42.45], [0.04, -12.21, 42.45], [2.72, -10.66, 42.45], [7.37, -17.38, 42.45], [1.79, -15.9, 40.89], [5.04, -14.02, 40.89], [4.5, -20.61, 40.89], [7.76, -18.72, 40.89], [5.99, -11.9, 40.9], [4.1, -16.14, 40.89], [5.69, -18.91, 40.89], [9.83, -18.54, 40.9], [2.49, -13.36, 40.89], [7.6, -14.68, 40.89], [5.47, -21.61, 39.34], [3.53, -19.6, 39.34], [7.37, -17.38, 39.34], [8.15, -20.07, 39.34], [4.77, -17.31, 39.0], [5.32, -10.73, 39.0], [2.06, -12.61, 39.0], [8.03, -15.43, 39.0], [4.08, -13.02, 38.66], [6.01, -15.03, 38.66], [2.17, -17.25, 38.66], [1.4, -14.56, 38.66], [7.74, -18.62, 37.15], [4.43, -20.54, 37.14], [5.06, -14.07, 37.13], [1.83, -15.94, 37.13], [5.43, -18.44, 37.04], [10.06, -18.93, 37.13], [6.25, -12.33, 37.1], [3.85, -15.7, 37.16], [8.47, -16.17, 37.07], [1.59, -11.82, 37.1], [6.02, -15.05, 35.59], [4.06, -13.0, 35.61], [1.42, -14.54, 35.61], [2.22, -17.26, 35.59], [5.41, -10.85, 35.36], [4.82, -17.33, 34.96], [8.0, -15.36, 35.04], [2.07, -12.64, 35.29], [3.53, -19.55, 34.72], [5.43, -21.67, 34.93], [8.25, -20.06, 34.95], [7.38, -17.35, 34.73], [1.79, -15.87, 33.39], [5.04, -13.89, 33.41], [4.67, -20.7, 33.41], [7.82, -18.93, 33.42], [5.92, -11.63, 33.29], [4.11, -16.01, 33.24], [5.78, -18.98, 33.22], [9.64, -18.18, 32.96], [2.49, -13.3, 33.4], [7.44, -14.38, 33.35], [5.55, -21.56, 31.82], [8.12, -20.16, 31.84], [5.65, -10.85, 31.09], [2.2, -12.76, 31.5], [4.24, -12.94, 31.34], [1.43, -14.74, 31.36]], "relaxed_positions_A": [[4.32, -15.07, 7.04], [2.17, -16.3, 9.11], [4.34, -12.54, 9.08], [6.53, -13.78, 10.73], [2.15, -13.8, 10.76], [4.34, -15.05, 12.4], [0.0, -15.05, 12.4], [4.34, -12.54, 14.75], [2.17, -16.3, 14.75], [2.17, -13.79, 17.1], [6.52, -13.79, 17.1], [0.0, -15.05, 18.72], [4.34, -15.05, 18.72], [4.34, -12.54, 20.33], [2.17, -16.3, 20.33], [6.52, -13.79, 22.68], [2.17, -13.79, 22.68], [4.33, -15.03, 25.09], [-0.0, -15.0, 25.07], [2.1, -16.28, 26.68], [4.37, -12.55, 26.7], [6.5, -13.75, 28.32], [2.14, -13.63, 28.39], [4.25, -15.45, 30.27], [2.14, -11.3, 7.04], [-0.0, -12.54, 9.11], [2.17, -8.78, 9.08], [4.36, -10.02, 10.73], [-0.02, -10.04, 10.76], [2.17, -11.29, 12.4], [-2.17, -11.29, 12.4], [2.17, -8.78, 14.75], [0.0, -12.54, 14.75], [0.0, -10.03, 17.1], [4.34, -10.03, 17.1], [-2.17, -11.29, 18.72], [2.17, -11.29, 18.72], [2.17, -8.78, 20.33], [0.0, -12.54, 20.33], [4.34, -10.03, 22.68], [0.0, -10.03, 22.68], [2.2, -11.31, 25.01], [-2.12, -11.29, 24.99], [0.04, -12.47, 26.7], [2.17, -8.78, 26.47], [4.38, -10.0, 28.25], [0.06, -9.94, 28.2], [2.5, -8.45, 30.29], [-0.03, -7.54, 7.04], [-2.18, -8.78, 9.11], [-0.0, -5.02, 9.08], [2.19, -6.26, 10.73], [-2.19, -6.28, 10.76], [0.0, -7.52, 12.4], [-4.34, -7.52, 12.4], [0.0, -5.02, 14.75], [-2.17, -8.78, 14.75], [-2.17, -6.27, 17.1], [2.17, -6.27, 17.1], [-4.34, -7.52, 18.72], [0.0, -7.52, 18.72], [0.0, -5.02, 20.33], [-2.17, -8.78, 20.33], [2.17, -6.27, 22.68], [-2.17, -6.27, 22.68], [0.01, -7.49, 24.95], [2.15, -3.74, 25.01], [-2.15, -8.76, 26.56], [-0.06, -5.0, 26.61], [2.18, -6.27, 28.06], [-2.15, -6.33, 28.22], [-1.06, -8.15, 30.78], [-2.2, -3.78, 7.04], [-4.35, -5.02, 9.11], [8.68, -20.06, 9.08], [0.01, -2.5, 10.73], [6.5, -21.33, 10.76], [-2.17, -3.76, 12.4], [-6.52, -3.76, 12.4], [-2.17, -1.25, 14.75], [-4.34, -5.02, 14.75], [-4.34, -2.51, 17.1], [0.0, -2.51, 17.1], [-6.52, -3.76, 18.72], [-2.17, -3.76, 18.72], [-2.17, -1.25, 20.33], [-4.34, -5.02, 20.33], [0.0, -2.51, 22.68], [-4.34, -2.51, 22.68], [-2.2, -3.74, 25.04], [0.0, -0.03, 25.07], [-4.32, -5.04, 26.69], [8.66, -20.05, 26.71], [-0.02, -2.45, 28.26], [-4.23, -2.66, 28.46], [1.8, -4.06, 30.26], [6.49, -18.83, 7.04], [4.34, -20.07, 9.11], [6.51, -16.3, 9.08], [8.7, -17.55, 10.73], [4.32, -17.57, 10.76], [6.52, -18.81, 12.4], [2.17, -18.81, 12.4], [6.52, -16.3, 14.75], [4.34, -20.06, 14.75], [4.34, -17.56, 17.1], [8.69, -17.56, 17.1], [2.17, -18.81, 18.72], [6.52, -18.81, 18.72], [6.52, -16.3, 20.33], [4.34, -20.06, 20.33], [8.69, -17.56, 22.68], [4.34, -17.56, 22.68], [6.5, -18.85, 25.09], [2.17, -18.82, 25.07], [4.3, -20.16, 26.69], [6.53, -16.3, 26.69], [8.69, -17.61, 28.37], [4.29, -17.62, 28.06], [6.1, -18.89, 30.33], [-1.27, -3.49, 50.53], [-4.19, -5.17, 50.52], [-0.21, -1.17, 50.32], [-3.29, -3.36, 50.18], [0.12, -12.18, 49.95], [2.64, -10.72, 49.94], [-3.67, -6.52, 48.55], [-0.36, -4.61, 48.56], [-0.78, -11.27, 48.38], [2.31, -9.48, 48.37], [0.42, -2.27, 48.49], [-1.41, -6.61, 48.42], [0.29, -9.56, 48.48], [4.21, -8.83, 48.78], [-2.94, -3.96, 48.37], [2.01, -5.01, 48.45], [5.45, -21.66, 46.87], [-1.92, -10.18, 47.0], [1.94, -7.95, 47.0], [8.19, -20.08, 46.87], [-0.67, -7.89, 46.71], [-0.04, -1.46, 46.44], [-3.35, -3.26, 46.48], [2.56, -5.97, 46.68], [-1.36, -3.58, 46.18], [0.58, -5.62, 46.18], [-3.27, -7.84, 46.18], [-4.06, -5.14, 46.18], [2.32, -9.32, 44.66], [-0.93, -11.2, 44.66], [-0.39, -4.62, 44.66], [-3.65, -6.5, 44.66], [0.01, -9.08, 44.66], [10.06, -18.96, 44.66], [0.8, -2.92, 44.66], [-1.58, -6.32, 44.66], [3.03, -6.78, 44.66], [-3.81, -2.46, 44.66], [0.58, -5.62, 43.11], [-1.36, -3.61, 43.1], [-4.04, -5.16, 43.11], [-3.26, -7.84, 43.1], [-0.12, -1.33, 42.76], [-0.66, -7.91, 42.76], [2.6, -6.03, 42.76], [-3.38, -3.21, 42.76], [-1.9, -10.19, 42.42], [5.46, -21.61, 42.42], [8.14, -20.07, 42.42], [1.93, -7.98, 42.42], [-3.65, -6.5, 40.87], [-0.39, -4.62, 40.87], [-0.93, -11.2, 40.87], [2.32, -9.32, 40.87], [0.56, -2.5, 40.87], [-1.34, -6.74, 40.87], [0.26, -9.51, 40.87], [4.39, -9.14, 40.87], [-2.94, -3.96, 40.87], [2.16, -5.28, 40.87], [0.03, -12.21, 39.31], [-1.9, -10.19, 39.31], [1.94, -7.98, 39.31], [2.71, -10.66, 39.31], [-0.66, -7.91, 38.97], [-0.12, -1.33, 38.97], [-3.38, -3.21, 38.97], [2.6, -6.03, 38.97], [-1.36, -3.61, 38.63], [0.58, -5.62, 38.63], [-3.26, -7.84, 38.63], [-4.04, -5.16, 38.63], [2.3, -9.22, 37.08], [-1.02, -11.13, 37.05], [-0.37, -4.67, 37.08], [-3.62, -6.54, 37.09], [-0.02, -9.03, 37.02], [4.62, -9.53, 37.09], [0.8, -2.92, 37.07], [-1.59, -6.31, 37.08], [3.01, -6.75, 37.02], [-3.83, -2.42, 37.07], [0.59, -5.62, 35.52], [-1.38, -3.63, 35.55], [-4.03, -5.15, 35.56], [-3.29, -7.85, 35.53], [-0.07, -1.44, 35.31], [-0.68, -7.91, 34.96], [2.55, -5.97, 34.95], [-3.36, -3.25, 35.26], [-1.9, -10.15, 34.72], [-0.03, -12.29, 34.81], [2.82, -10.65, 34.88], [1.84, -7.97, 34.75], [-3.74, -6.36, 33.35], [-0.48, -4.51, 33.26], [-0.82, -11.33, 33.27], [2.31, -9.5, 33.38], [0.37, -2.22, 33.23], [-1.44, -6.64, 33.19], [0.26, -9.58, 33.1], [3.94, -8.46, 32.81], [-3.0, -3.89, 33.33], [2.02, -5.0, 33.2], [0.1, -12.36, 31.8], [2.56, -10.77, 31.83], [-0.23, -1.08, 31.24], [-3.28, -3.4, 31.38], [-1.26, -3.61, 31.26], [-4.19, -5.23, 31.28], [4.16, -12.89, 50.53], [1.24, -14.58, 50.52], [5.22, -10.58, 50.32], [2.14, -12.77, 50.18], [5.55, -21.58, 49.95], [8.07, -20.12, 49.94], [1.76, -15.93, 48.55], [5.07, -14.01, 48.56], [4.65, -20.68, 48.38], [7.74, -18.89, 48.37], [5.85, -11.67, 48.49], [4.02, -16.01, 48.42], [5.72, -18.96, 48.48], [9.64, -18.23, 48.78], [2.49, -13.37, 48.37], [7.44, -14.42, 48.45], [0.02, -12.26, 46.87], [3.51, -19.59, 47.0], [7.37, -17.36, 47.0], [2.76, -10.67, 46.87], [4.76, -17.3, 46.71], [5.39, -10.87, 46.44], [2.08, -12.66, 46.48], [7.99, -15.37, 46.68], [4.07, -12.99, 46.18], [6.01, -15.03, 46.18], [2.16, -17.25, 46.18], [1.37, -14.55, 46.18], [7.75, -18.73, 44.66], [4.5, -20.61, 44.66], [5.04, -14.02, 44.66], [1.78, -15.9, 44.66], [5.44, -18.49, 44.66], [4.63, -9.56, 44.66], [6.23, -12.33, 44.66], [3.85, -15.72, 44.66], [8.46, -16.18, 44.66], [1.62, -11.86, 44.66], [6.01, -15.03, 43.11], [4.07, -13.02, 43.1], [1.39, -14.56, 43.11], [2.17, -17.24, 43.1], [5.31, -10.73, 42.76], [4.77, -17.31, 42.76], [8.03, -15.43, 42.76], [2.05, -12.61, 42.76], [3.53, -19.6, 42.42], [0.03, -12.21, 42.42], [2.71, -10.66, 42.42], [7.36, -17.38, 42.42], [1.78, -15.9, 40.87], [5.04, -14.02, 40.87], [4.5, -20.61, 40.87], [7.75, -18.72, 40.87], [5.99, -11.9, 40.87], [4.09, -16.14, 40.87], [5.69, -18.91, 40.87], [9.82, -18.54, 40.87], [2.49, -13.36, 40.87], [7.59, -14.68, 40.87], [5.46, -21.61, 39.31], [3.53, -19.6, 39.31], [7.37, -17.38, 39.31], [8.14, -20.07, 39.31], [4.77, -17.31, 38.97], [5.31, -10.73, 38.97], [2.05, -12.61, 38.97], [8.02, -15.43, 38.97], [4.07, -13.01, 38.63], [6.01, -15.03, 38.63], [2.17, -17.25, 38.63], [1.39, -14.56, 38.63], [7.74, -18.63, 37.1], [4.43, -20.54, 37.09], [5.06, -14.07, 37.09], [1.82, -15.94, 37.09], [5.43, -18.44, 37.02], [10.05, -18.93, 37.09], [6.24, -12.33, 37.07], [3.84, -15.7, 37.13], [8.46, -16.17, 37.04], [1.58, -11.82, 37.06], [6.02, -15.06, 35.57], [4.06, -13.02, 35.57], [1.42, -14.55, 35.57], [2.21, -17.27, 35.56], [5.41, -10.85, 35.31], [4.81, -17.33, 34.93], [8.0, -15.37, 35.01], [2.07, -12.65, 35.25], [3.53, -19.57, 34.72], [5.43, -21.68, 34.87], [8.24, -20.07, 34.9], [7.37, -17.37, 34.73], [1.78, -15.88, 33.33], [5.04, -13.91, 33.37], [4.65, -20.71, 33.36], [7.8, -18.92, 33.39], [5.91, -11.66, 33.26], [4.09, -16.02, 33.21], [5.76, -18.98, 33.19], [9.62, -18.17, 32.92], [2.48, -13.31, 33.35], [7.43, -14.41, 33.31], [5.56, -21.58, 31.8], [8.12, -20.16, 31.81], [5.61, -10.91, 31.03], [2.18, -12.76, 31.46], [4.23, -12.93, 31.3], [1.41, -14.74, 31.31]], "largest_force_eV_per_A": 0.026}, "notes_on_the_results": {"warnings": ["RbNdSe₂'s bare levels, and so the dipole, are those of its partly filled plane, and may be far from a real surface's. So may the line-up, where the crystals hardly bond.", "La₂Hf₂O₇'s bare levels, and so the dipole, are those of its partly filled plane, and may be far from a real surface's. So may the line-up, where the crystals hardly bond.", "The joined cell has rearranged, moving an atom of Rb in RbNdSe₂ by 4.0 Å, and another search could end elsewhere.", "Alone, the slab of RbNdSe₂ has rearranged, moving an atom of Rb by 4.1 Å. Its bare levels are that slab's, and the work is measured against it."]}, "run_times": ["structure search with the learned potential PET-MAD and D3 (340 atoms): 1,181 s on 16 vCPUs (Intel Xeon).", "r²SCAN+rVV10 potentials and edges of a bulk crystal in our DFT code, 2 runs (4 to 22 atoms): 5 to 9 s each on 16 vCPUs (AMD EPYC).", "HSE06 band edges of a bulk crystal in our DFT code (4 atoms): 32 s on 16 vCPUs (AMD EPYC).", "HSE06 band edges of a bulk crystal in our DFT code (22 atoms): 20 s on 60 vCPUs (AMD EPYC).", "r²SCAN+rVV10 relaxation of a slab in our DFT code (340 atoms): 1,511 s on 60 vCPUs (Intel Xeon).", "r²SCAN+rVV10 single point of a slab in our DFT code (340 atoms): 1,189 s on 60 vCPUs (Intel Xeon).", "r²SCAN+rVV10 relaxation of a slab in our DFT code, 2 runs (120 to 220 atoms): 485 to 589 s each on 16 vCPUs (Intel Xeon).", "r²SCAN+rVV10 single point of a slab in our DFT code, 2 runs (120 to 220 atoms): 371 to 552 s each on 16 vCPUs (Intel Xeon)."]}